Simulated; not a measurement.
{"formula": "LiSr2TcN4", "space_group": "P2_1/m", "property": "Bader charges", "method": {"name": "r²SCAN, with Bader's analysis of the density", "program": "our DFT code", "known_error": "In our tests on over 100 crystals, our DFT code's and VASP's mean charges of an element differed by 0.01 e in the median, and by about 0.3 e at most, in perchlorates, where our DFT code's match a calculation with all the electrons."}, "notes": ["Sites are numbered by element in the order of the structure's list, and are given only where an element's atoms differ by 0.05 e or more.", "A Bader charge is not an oxidation state: in a salt it's usually smaller, and in an alloy it also counts how the atoms share the space.", "Our own script averages the atoms' charges, and gives any maximum of the density on a bond between two like atoms of a non-metal or metalloid to those atoms.", "The remaining notes are on the crystal's structure and ground state.", "The gap in r²SCAN is typically 20 to 30% too narrow, by our tests."], "structure": {"cell": {"a": 6.14, "b": 5.811, "c": 6.879, "beta": 106.35}, "sites": [["Li", "2e", 0.193, 0.25, 0.3102], ["Sr", "2e", 0.721, 0.25, 0.4327], ["Sr", "2e", 0.76, 0.25, 0.9433], ["Tc", "2e", 0.2157, 0.25, 0.7977], ["N", "2e", 0.3791, 0.25, 0.0605], ["N", "2e", 0.3989, 0.25, 0.6288], ["N", "4f", 0.0293, 0.0055, 0.7477]], "relaxed_in": "r²SCAN", "starting_structure": "a guess, made by putting other elements into another crystal's structure, and relaxing or resizing it with learned potentials"}, "values": {"mean_charges_e": {"Li": 0.88, "Sr": 1.52, "Tc": 1.9, "N": -1.46}, "charges_of_unlike_sites_e": {"N1": -1.41, "N2": -1.5, "N3": -1.45}, "mean_basin_volumes_Å3": {"Li": 3.3, "Sr": 17.0, "Tc": 11.6, "N": 17.2}}, "ground_state": {"method": "r²SCAN", "program": "our DFT code", "energy_above_hull_meV_per_atom": 0, "magnetic_order": "none"}, "run_times": {"this_property": ["Our DFT code, r²SCAN single point with Bader charges (16 atoms, 160 k-points): 15 s on 16 vCPUs (Intel Xeon)."]}}